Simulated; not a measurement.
{"formula": "VS2", "space_group": "P6_3/mmc", "property": "orbital make-up of the electronic states", "method": {"name": "r²SCAN+rVV10, with Löwdin's projections of the states", "program": "our DFT code", "known_error": "In our tests on 61 crystals, our DFT code and VASP agreed within 0.05 eV on a centre and 1 point on a share nine times in ten, but another choice of orbitals often changes a share by 10 to 60% of itself, and typically moves a centre by 0.1 eV, or by 0.3 for an early metal's d and 0.7 for a metal's p."}, "notes": ["Our DFT code projects the states on free atoms' orbitals, made orthogonal by Löwdin's method, and our own script averages over energy, so counts and shares are approximate.", "A shell's centre is the mean energy of the middle 80% of its filled states, over all its element's atoms, and its marks are the means around their 10% and 90% points. Its count includes its share of the bonds, so a formally empty shell has one too.", "Energies are from the valence-band top, and states are counted down to −17 eV. A shell may have gaps between its marks, so its centre is a mean and needn't be a level. Weight in a distant band can pull a mark far out, and the centre too.", "The shares of the highest filled and the lowest empty state are means over any states that are degenerate with them. Those within 0.3 eV can differ, since a flatter band nearby can outweigh that state.", "The rest of the states lies in shells that aren't named, such as most elements' outer s, or in no orbital, as between the atoms. Most metals' empty p shells aren't projected on, so their neighbours' counts and shares take in part of that weight.", "The remaining notes are on the crystal's structure and ground state.", "r²SCAN+rVV10 can choose the wrong magnetic order, or give one to a crystal that really has none."], "caution": "The crystal's structure or ground state is in some doubt; see the notes after the results.", "values": {"filled_shells": {"V 3d": {"electrons_per_atom": 3.8, "centre_eV": -2.77, "lower_mark_eV": -6.9, "upper_mark_eV": -0.9}, "S 3p": {"electrons_per_atom": 4.4, "centre_eV": -3.39, "lower_mark_eV": -5.6, "upper_mark_eV": -1.4}}, "shares_within_0.3_eV_of_the_valence_band_top_percent": {"V 3d": 55, "S 3p": 41, "the rest": 4}, "shares_within_0.3_eV_of_the_conduction_band_bottom_percent": {"V 3d": 81, "S 3p": 12, "the rest": 7}, "shares_of_the_highest_filled_state_percent": {"V 3d": 60, "S 3p": 35, "the rest": 5}, "shares_of_the_lowest_empty_state_percent": {"V 3d": 75, "S 3p": 14, "the rest": 10}}, "structure": {"cell": {"a": 3.177, "c": 12.077}, "sites": [["V", "2b", 0, 0, 0.25], ["S", "4f", "1/3", "2/3", 0.1275]], "relaxed_in": "r²SCAN+rVV10", "starting_structure": "a guess, made by putting other elements into a known structure and scaling its cell"}, "ground_state": {"method": "r²SCAN+rVV10", "program": "our DFT code", "energy_above_hull_meV_per_atom": 14, "magnetic_order": "antiferromagnetic"}, "notes_on_the_results": {"notes": ["The remaining notes are on the crystal's structure and ground state.", "Calculated moments can open a gap as narrow as this crystal's in one that is really a metal, as r²SCAN's do in TaSe₂, though a real gap may also be wider."]}, "run_times": {"this_property": ["Our DFT code, r²SCAN+rVV10 single point with density of states (6 atoms, 363 k-points, 2,000-point k-mesh for the density of states, spin-polarised): 17 s on 16 vCPUs (AMD EPYC)."]}}